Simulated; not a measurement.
{"formula": "CaCu5In2", "space_group": "Immm", "property": "orbital make-up of the electronic states", "method": {"name": "r²SCAN, with Löwdin's projections of the states", "program": "our DFT code", "known_error": "In our tests on 61 crystals, our DFT code and VASP agreed within 0.05 eV on a centre and 1 point on a share nine times in ten, but another choice of orbitals often changes a share by 10 to 60% of itself, and typically moves a centre by 0.1 eV, or by 0.3 for an early metal's d and 0.7 for a metal's p."}, "notes": ["Our DFT code projects the states on free atoms' orbitals, made orthogonal by Löwdin's method, and our own script averages over energy, so counts and shares are approximate.", "A shell's centre is the mean energy of the middle 80% of its filled states, over all its element's atoms, and its marks are the means around their 10% and 90% points. Its count includes its share of the bonds, so a formally empty shell has one too.", "Energies are from the Fermi level, and states are counted down to −12 eV, or −17 for In 5s and In 5p. A shell may have gaps between its marks, so its centre is a mean and needn't be a level. Weight in a distant band can pull a mark far out, and the centre too.", "Densities of states are of both spins, and are converged to about 5%, except beside narrow peaks and in dips. Those at the Fermi level are averaged over about 0.1 eV, so beside a steep edge they take in its tail.", "The rest of the states lies in shells that aren't named, such as most elements' outer s, or in no orbital, as between the atoms. Most metals' empty p shells aren't projected on, so their neighbours' counts and shares take in part of that weight.", "The empty d shell of Ca is projected on for the shares, and not for the counts.", "The d shell of Ca is wide enough to take in part of the neighbours' states, so its weight at the Fermi level can be too high.", "These states are calculated without spin–orbit coupling, which would split In 5p."], "values": {"filled_shells": {"Cu 3d": {"electrons_per_atom": 9.8, "centre_eV": -3.07, "lower_mark_eV": -4.1, "upper_mark_eV": -2.1}, "In 5s": {"electrons_per_atom": 1.5, "centre_eV": -5.45, "lower_mark_eV": -8.2, "upper_mark_eV": -1.3}, "In 5p": {"electrons_per_atom": 2.5, "centre_eV": -2.78, "lower_mark_eV": -6.3, "upper_mark_eV": -0.5}}, "states_at_the_fermi_level_per_eV_per_atom": 0.34, "mean_states_per_eV_per_atom_in_ranges_from_the_fermi_level": {"−1.5 to 0 eV": 0.4, "−0.3 to 0 eV": 0.33, "0 to 0.3 eV": 0.39, "0 to 1.5 eV": 0.34}, "shares_at_the_fermi_level_percent": {"In 5p": 37, "Cu 3d": 15, "Ca 3d": 13, "In 5s": 6, "the rest": 28}, "states_at_the_fermi_level_per_eV_per_atom_of_its_element": {"Ca 3d": 0.36, "Cu 3d": 0.083, "In 5s": 0.084, "In 5p": 0.5}}, "structure": {"cell": {"a": 3.821, "b": 6.591, "c": 11.149}, "sites": [["Ca", "2a", 0, 0, 0], ["Cu", "2d", 0.5, 0, 0.5], ["Cu", "8l", 0, 0.1825, 0.3907], ["In", "4j", 0.5, 0, 0.2524]], "relaxed_in": "r²SCAN", "starting_structure": "a guess, made by putting other elements into a known structure and scaling its cell"}, "ground_state": {"method": "r²SCAN", "program": "our DFT code", "energy_above_hull_meV_per_atom": 159, "magnetic_order": "none"}, "notes_on_the_results": {"notes": ["Within 1.5 eV of the Fermi level the density of states, per eV and atom and averaged over about 0.1 eV, is highest (0.50) at the lower end of that range. Within 1.5 eV of the Fermi level it is lowest (0.30) at +1.30 eV."]}, "run_times": {"this_property": ["Our DFT code, r²SCAN single point with density of states, 2 runs (8 atoms, 10×10×10 k-mesh, 18×18×18 k-mesh for the density of states): 48 to 53 s each on 16 vCPUs (AMD EPYC).", "Of these, the runs added for the analysis of the shells (methods run: r²SCAN) used 14 vCPU-minutes.", "Of these, the runs added for the analysis of the Fermi level (methods run: r²SCAN) used 13 vCPU-minutes.", "A calculation may also rest on runs that weren't added for it."]}}